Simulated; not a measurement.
{"reaction": "Ga(CH3)3 + HN(CH3)2 → Ga(N(CH3)2)(CH3)2 + CH4", "what": "Protolysis in the gas: the N(CH3)2 of HN(CH3)2 takes the place of CH3 on Ga, and that leaves with its H.", "about": "One reaction of two uncharged molecules in the gas. The first is a precursor for atomic layer or chemical vapour deposition, a fragment of one or the product of its earlier exchanges, and the other a co-reactant, etchant, by-product or radical that it may meet. Such reactions run where doses overlap, and are only analogues of those on a surface. The reaction was listed by rule, so the same pair may react faster in another way, and its molecules may never have been made. Each is taken as a monomer, though some, such as BH3 and many of Al's, dimerise. Formulas show which atoms are joined, and no multiple bonds.", "method": {"program": "PySCF 2.15.1, in Gaussian basis sets with density fitting. Elements beyond Kr have scalar-relativistic core potentials, and lighter ones no relativity.", "search": "The learned potential OrbMol-v2 searched each molecule's shapes, conformers and spins. It sought the path from random guesses with the bonds half made, and by drawing the free molecules together, and followed each saddle down on both sides. Isomers of one complex are taken to interconvert freely.", "structures": "The lowest few forms of each molecule and the lowest path's saddles were relaxed in ωB97X-D3(BJ), in def2-TZVP with def2-SVP on C and H. So were that path's intermediates, and the reactants' complex and the deepest one where the potential binds them by over 34 kJ/mol, in one whole spin. That functional also gave the harmonic vibrations (by finite differences), the dipoles, the Mayer bond orders and the Hirshfeld charges, whose free atoms are spherical, spin-restricted Hartree–Fock ones.", "energies": "Single points on those structures in def2-TZVPD, with no counterpoise correction. ωB97M-V is the main method, and each molecule has the spin that is lowest in it. Open shells are unrestricted, and so is a singlet saddle, pair's complex or molecule with a partly filled d shell, where ωB97X-D3(BJ) finds that lower. Those states were tested for stability only in that functional, from which the others start. The d⁰ molecules of Cr, Ru and Os were tested too, unless a doubt says otherwise, but are taken as open shells only where all four functionals prefer that by 8 kJ/mol or more, since exact exchange favours it. Other singlet molecules are restricted and untested. r²SCAN has no exact exchange, and usually puts barriers too low. Spin–orbit coupling is left out, but for the levels of free O, OH and halogen atoms, which are from separate first-order PBE0 runs in our DFT code.", "CCSD(T)": "On restricted Hartree–Fock orbitals with a frozen core, in def2-TZVPP, plus MP2's change on going to def2-QZVPP. It isn't extrapolated to a complete basis. Transition metals' outer s and p shells, and the d shells of Ga to Br and In to I, are correlated in these valence bases with no counterpoise correction, which overbinds their saddles and complexes (by up to 26 kJ/mol, or 39%, in a few tests in MP2).", "thermal_terms": "Ideal gases at 1 bar, of rigid rotors with unscaled harmonic vibrations, each in one conformer. The entropy of modes under about 100 cm⁻¹ is damped by Grimme's formula. All the methods share these terms.", "rates": "Transition-state theory from the free reactants over each saddle, with Eckart's tunnelling. That is in series with their meeting, as hard spheres 5 Å across, and with the products' parting, by detailed balance with such a meeting (or for a single product, with its falling apart at kT/h). They're forward rates, in the limit of high pressure, with any complex in a steady state. An error of 10 kJ/mol changes one eightfold at 300 °C. The shared entropies' error can be tenfold too, and isn't in the spread."}, "known_errors": ["Against measurements on small molecules, ωB97M-V missed three of our five marks. Its reaction enthalpies are off by 7 kJ/mol on average (8%) in 27 cases with no transition metal, which passed, and by 20 (24%) in 14 with one, which missed. Its 16 rates of abstraction are off threefold on average, which passed. Its 12 other rates are off twentyfold, and their changes between like cases by 106%, which missed. The worst are its only two of transition metals: Ti(NMe2)4 with NH3 is ten million times too slow, for no known reason, and Fe(CO)4 with H2, which changes spin, 20,000 times too fast. Its 20 activation energies are off by 7 kJ/mol (42%), which missed. In that order CCSD(T), which lacks that Ti case, is off by 6%, 16%, elevenfold, eightfold and 21%. Four more cases have no calculated rate. Nearly all the rates are of silanes and germanes, and none is of Mo, W, Ru, Rh or Ir, nor of an exchange between centres, a silylation, an addition to an oxo or a transfer of O.", "In 47 random cases with a rate, most of them small, a separate search from other random starts gave one over ten times higher in 1 (2%), by 300,000 times, and over ten times lower in 2.", "DFT refines only the potential's lowest saddle for a stage, unless that fails. "], "molecules": {"Ga(CH3)3": {"spin": "singlet", "reacting_bonds": ["Ga–C 1.97 Å, order 1.03"], "charges_e": ["Ga +0.52"], "dipole_D": 0.0, "symmetry_number": 6}, "HN(CH3)2": {"spin": "singlet", "reacting_bonds": ["H–N 1.01 Å, order 0.98"], "dipole_D": 1.07, "symmetry_number": 1}, "Ga(N(CH3)2)(CH3)2": {"spin": "singlet", "reacting_bonds": ["Ga–N 1.83 Å, order 1.11"], "charges_e": ["Ga +0.51"], "dipole_D": 0.15, "symmetry_number": 2}, "CH4": {"spin": "singlet", "reacting_bonds": ["H–C 1.10 Å, order 1.00"], "dipole_D": 0.0, "symmetry_number": 12}}, "reaction_enthalpy_at_298_K_kJ_mol": {"ωB97M-V": -68.1, "PW6B95-D3(BJ)": -70.8, "PBE0-D3(BJ)": -66.9, "r²SCAN-D4": -74.5, "CCSD(T)": -75.3, "range": "8.4 kJ/mol, 12% of their mean size", "signs": "agree"}, "of_which_zero_point_kJ_mol": -1.7, "reaction_entropy_at_298_K_J_mol_K": -36.9, "ωB97M-V_reaction_free_energy_at_1_bar_kJ_mol": {"100 °C": -54.5, "200 °C": -51.0, "300 °C": -47.6, "400 °C": -44.2}, "paths": [{"whole_spin": "singlet", "tries": 128, "path": "The lowest found. A lower one may exist.", "stages": [{"saddle_between": "the reactants' complex and the products' complex, by descents on the potential, whose saddle is like this one", "imaginary_mode_cm-1": "1550i", "enthalpy_over_the_free_reactants_at_298_K_kJ_mol": {"ωB97M-V": 54.7, "PW6B95-D3(BJ)": 56.6, "PBE0-D3(BJ)": 42.9, "r²SCAN-D4": 33.8, "CCSD(T)": 49.2, "range": "22.8 kJ/mol, 48% of their mean size", "signs": "agree"}, "of_which_zero_point_kJ_mol": -6.6, "entropy_at_298_K_J_mol_K": -173.9, "parting": ["Ga–C 2.27 Å, order 0.51", "H–N 1.35 Å, order 0.35"], "forming": ["Ga–N 2.00 Å, order 0.59", "H–C 1.40 Å, order 0.51"], "other_bonds_between_the_two": ["Ga–H 1.87 Å, order 0.16"], "charge_on_the_first_reactants_atoms_e": 0.0, "structure_Å": "Ga 0.00 0.00 0.00; C -1.72 0.79 -0.52; H -1.84 0.79 -1.62; H -2.57 0.23 -0.09; H -1.81 1.84 -0.18; C 0.43 -1.91 0.16; H 0.66 -2.35 -0.83; H -0.41 -2.48 0.58; H 1.31 -2.08 0.80; C 0.59 0.96 1.98; H 1.43 0.60 2.59; H -0.29 0.36 2.30; H 0.35 2.00 2.25; C 2.81 0.43 -0.88; H 2.79 0.01 -1.91; H 2.99 -0.39 -0.18; H 3.67 1.12 -0.82; N 1.57 1.11 -0.55; H 1.24 1.18 0.76; C 1.32 2.30 -1.35; H 1.15 2.06 -2.42; H 2.18 3.00 -1.29; H 0.43 2.82 -0.98"}], "lowest_complexes_found": [{"what": "the reactants' complex", "enthalpy_over_the_free_reactants_at_298_K_kJ_mol": {"ωB97M-V": -88.8, "PW6B95-D3(BJ)": -80.6, "PBE0-D3(BJ)": -86.2, "r²SCAN-D4": -90.8, "range": "10.2 kJ/mol, 12% of their mean size", "signs": "agree"}, "entropy_at_298_K_J_mol_K": -163.3, "parting": ["Ga–C 2.00 Å, order 1.01", "H–N 1.02 Å, order 0.95"], "forming": ["Ga–N 2.16 Å, order 0.36", "H–C 3.16 Å, order 0.00"], "charge_on_the_first_reactants_atoms_e": -0.29}]}], "rates": {"°C": [100, 200, 300, 400], "log10_rate_constant_cm3_per_molecule_and_s": {"ωB97M-V": [-22.3, -20.8, -19.7, -18.9], "PW6B95-D3(BJ)": [-22.6, -21.0, -19.9, -19.1], "PBE0-D3(BJ)": [-20.7, -19.5, -18.7, -18.0], "r²SCAN-D4": [-19.5, -18.5, -17.8, -17.3], "CCSD(T)": [-21.6, -20.2, -19.2, -18.5], "range": [3.1, 2.5, 2.1, 1.8]}, "ωB97M-V_log10_chance_per_collision": [-12.9, -11.5, -10.4, -9.6], "ωB97M-V_limited_at_300_°C_by": "a saddle", "ωB97M-V_tunnelling_factor_at_the_highest_saddle": [6.4, 2.9, 2.0, 1.6]}, "run_times": ["search over shapes, conformers and spins, with the learned potential OrbMol-v2, 4 runs (5 to 18 atoms): 9 to 36 s each on 4 vCPUs (AMD EPYC, Intel Xeon).", "ωB97X-D3(BJ) relaxations and vibrations, and single points in four functionals, in PySCF, 3 runs (5 to 13 atoms): 15 to 341 s each on 4 vCPUs (AMD EPYC, Intel Xeon).", "ωB97X-D3(BJ) relaxations and vibrations, and single points in four functionals, in PySCF (18 atoms): 558 s on 8 vCPUs (AMD EPYC).", "search for a reaction's path, with the learned potential OrbMol-v2, 2 runs (23 atoms): 432 to 859 s each on 16 vCPUs (AMD EPYC, Intel Xeon).", "ωB97X-D3(BJ) saddle search and vibrations, and single points in four functionals, in PySCF (23 atoms): 1,086 s on 8 vCPUs (AMD EPYC).", "ωB97X-D3(BJ) relaxation of a complex, its vibrations, and single points in four functionals, in PySCF (23 atoms): 1,446 s on 8 vCPUs (AMD EPYC).", "CCSD(T) in a triple-zeta basis, and MP2 in that and a quadruple-zeta one, in PySCF (23 atoms): 5,249 s on 32 vCPUs (AMD EPYC).", "CCSD(T) in a triple-zeta basis, and MP2 in that and a quadruple-zeta one, in PySCF (13 atoms): 567 s on 8 vCPUs (Intel Xeon).", "CCSD(T) in a triple-zeta basis, and MP2 in that and a quadruple-zeta one, in PySCF, 2 runs (5 to 10 atoms): 7 to 91 s each on 4 vCPUs (AMD EPYC).", "CCSD(T) in a triple-zeta basis, and MP2 in that and a quadruple-zeta one, in PySCF (18 atoms): 1,438 s on 16 vCPUs (AMD EPYC)."]}